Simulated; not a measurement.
{"title": "Diffusion of Ru through NbB₂, as an interstitial", "series": ["Guests in NbB₂, between the sites", "Ru in conducting borides, oxides and phosphides, between the sites"], "method": "Plane-wave PAW DFT in our DFT code, in a neutral periodic cell of the ideal crystal, of fixed size, at 0 K, with no zero-point energy or spin–orbit coupling. The learned potential PET-OMat-S 1.0 proposed starting structures, and gives none of the values. r²SCAN relaxed them with quicker settings: a 2×2×2 k-mesh, a smearing of 0.2 eV, coarser grids, larger cores for a host's late metals, and plane waves that fade out around 390 eV. r²SCAN's energies are single points at those structures, on a 6×6×5 mesh (interpolated from a coarser one) with that cutoff at 450 eV and a search for lower electronic and magnetic states, and are extrapolated from a smearing of 0.1 eV to none. PBEsol, RPBE and optB86b-vdW gave single points on the coarse mesh, with spin only where r²SCAN has moments and with those structures stretched to each one's own lattice, and take r²SCAN's correction for the mesh. HSE06 did likewise at r²SCAN's lattice, for r²SCAN's lowest form and highest saddle alone, though a hybrid on so coarse a mesh is unreliable in a conductor.", "search": "The potential found 16 forms and tried 88 paths between them. r²SCAN then made 31 relaxations, screened the saddles that could matter by single points, and made 23 climbing-image elastic bands, from bent starts. No saddle's vibrations were calculated. The search lets the guest push out a host atom that stays near, but adds no other defect to the ideal crystal. This is diffusion through the perfect lattice, while in a real film grain boundaries are often much faster.", "definitions": "The migration barrier is the highest saddle of the lowest path found on which the guest can travel without end, over the defect's lowest form. The highest saddle over the guest's own element is the solution energy plus the barrier. The guest comes from hexagonal close-packed Ru. A relaxation volume is by how much the defect would swell the crystal at a fixed shape (which the bulk modulus also assumes), and directions are on the conventional cell's three axes.", "known_errors": "Interstitials' barriers in compounds haven't been checked against measurements. In tests, a final mesh 1.6 times as dense moved 9 barriers by 0.01 eV on average (0.4% of their size, and 0.03 eV at most), and 21 vacancies' formation energies by 0.03 eV on average (1.4% of their size, and 0.13 eV at most). Cells of twice the size moved 14 barriers by 0.09 eV on average (3.0% of their size, and 0.39 eV at most), and 12 vacancies' formation energies by 0.07 eV on average (2.3% of their size, and 0.29 eV at most). VASP in our DFT code's place moved 7 barriers by 0.01 eV on average (0.3% of their size, and 0.02 eV at most), and 4 vacancies' formation energies by 0.01 eV on average (0.3% of their size, and 0.02 eV at most). The search can miss a lower path or form. Of 53 routes that a test searched again, twice as hard and with other potentials, 4 ended with a saddle or a resting form over 0.1 eV lower, and 2 with one that much higher, by up to 23% of the barrier. ", "host": {"name": "NbB₂", "structure": "AlB₂ type", "space_group": "P6/mmm (191)", "r²SCAN lattice constants, Å": [3.102, 3.102, 3.324], "r²SCAN bulk modulus, GPa": 297, "supercell": "192 sites, at least 12.41 Å from their images", "formation energy, eV per atom": {"r²SCAN": -0.75, "PBEsol": -0.79, "RPBE": -0.71, "optB86b-vdW": -0.74}, "r²SCAN mean Bader charges, e": {"Nb": 1.42, "B": -0.71}}, "values": {"migration barrier, eV": {"r²SCAN": 3.23, "PBEsol": 3.11, "RPBE": 3.14, "optB86b-vdW": 3.08, "HSE06": 3.39}, "solution energy, eV": {"r²SCAN": 6.55, "PBEsol": 6.89, "RPBE": 6.42, "optB86b-vdW": 6.61}, "highest saddle over the guest's own element, eV": {"r²SCAN": 9.78, "PBEsol": 10.0, "RPBE": 9.56, "optB86b-vdW": 9.69}, "directions": "That barrier is for travel within the (0 0 1) plane or any equivalent.", "migration barrier in all three dimensions (an upper bound), eV": {"r²SCAN": 3.58, "PBEsol": 3.4, "RPBE": 3.41, "optB86b-vdW": 3.42}, "with the guest never resting on a host atom's site": {"lowest such form over the lowest of all, eV": {"r²SCAN": 3.13, "PBEsol": 2.99, "RPBE": 3.04, "optB86b-vdW": 2.98}, "migration barrier from that form, eV": {"r²SCAN": 0.11, "PBEsol": 0.12, "RPBE": 0.1, "optB86b-vdW": 0.1}}, "agreement": "r²SCAN, PBEsol, RPBE and optB86b-vdW put the migration barrier from 3.08 to 3.23 eV, a spread of 5% of r²SCAN's value."}, "rates": {"about": "Each is log₁₀ of a rate in s⁻¹, as ν exp(−E/kT) with that functional's energy. ν is 3.9 THz, the frequency in a sine-shaped well of the limiting hop's r²SCAN height, length and mass. That leaves out the entropy and the number of equivalent hops, which can add two or more decades, and an error of 0.1 eV is 0.75 decades at 400 °C.", "one interstitial's passages over the highest saddle": {"100 °C": {"r²SCAN": -31.1, "PBEsol": -29.4, "RPBE": -29.8, "optB86b-vdW": -29.0}, "400 °C": {"r²SCAN": -11.6, "PBEsol": -10.7, "RPBE": -10.9, "optB86b-vdW": -10.4}, "800 °C": {"r²SCAN": -2.6, "PBEsol": -2.0, "RPBE": -2.1, "optB86b-vdW": -1.9}}}, "the lowest form, in r²SCAN": {"form": "The guest is on a site of B, 0.05 Å from its centre. Empty or shared site: B (1.7 Å from the guest). An atom of B (2.0 Å from the guest) lies off the sites, 1.55 Å from an atom of B. An atom of B (2.0 Å from the guest) lies off the sites, 1.55 Å from an atom of B.", "guest's nearest atoms' distances, Å": {"B": [1.99, 1.99, 2.03, 2.03]}, "guest's moment, μB": 0.0, "relaxation volume, Å³": 23.5, "atoms around the guest (x y z from it, Å)": "B -1.69 1.05 0.00; B 1.69 1.05 0.00; B 0.00 -1.87 0.77; B 0.00 -1.87 -0.77; Nb 0.00 1.92 1.80; Nb 0.00 1.92 -1.80; Nb -1.65 -0.86 1.88; Nb 1.65 -0.86 1.88; Nb -1.65 -0.86 -1.88; Nb 1.65 -0.86 -1.88; B -1.44 -2.61 0.00; B 1.44 -2.61 0.00; B -3.11 0.06 0.00; B 3.11 0.06 0.00; B 1.57 2.77 0.00; B -1.57 2.77 0.00; B 0.00 0.06 3.37; B 0.00 0.06 -3.37; B -3.04 -1.72 0.00; B 3.04 -1.72 0.00"}, "the highest saddle, in r²SCAN": {"on a hop in which": "the guest moves 0.6 Å", "guest's nearest atoms' distances, Å": {"B": [2.04, 2.04, 2.2, 2.2, 2.48, 2.48], "Nb": [2.09, 2.34, 2.53]}, "guest's Bader charge, e": -0.51, "guest's Bader volume, Å³": 12.8, "guest's moment, μB": 0.0, "relaxation volume, Å³": 24.5, "atoms around the guest (x y z from it, Å)": "B 0.69 0.06 -1.92; B 0.69 0.06 1.92; Nb -1.48 -1.48 0.00; B -0.92 0.96 -1.75; B -0.92 0.96 1.75; Nb 0.73 2.22 0.00; B 0.58 -1.74 -1.67; B 0.58 -1.74 1.67; Nb 2.35 -0.93 0.00; B 2.20 0.95 -1.72; B 2.20 0.95 1.72; B -2.50 0.00 -1.72; B -2.50 0.00 1.72; Nb -2.46 1.79 0.00; B -0.92 2.74 -1.70; B -0.92 2.74 1.70; B -0.96 -2.72 -1.78; B -0.96 -2.72 1.78"}, "path": {"about": "Energies here are r²SCAN's with the quicker settings, over form A, which is the lowest with the final ones. These hops can be repeated without end, and each round advances the guest by 1.55 Å along [1 1 0] on average.", "forms": {"A": {"energy, eV": 0.0, "form": "The guest is on a site of B, 0.05 Å from its centre. Empty or shared site: B (1.7 Å from the guest). An atom of B (2.0 Å from the guest) lies off the sites, 1.55 Å from an atom of B. An atom of B (2.0 Å from the guest) lies off the sites, 1.55 Å from an atom of B."}, "B": {"energy, eV": 3.15, "form": "The guest lies off the sites, 1.2 Å from the nearest. Empty or shared site: Nb (1.2 Å from the guest). An atom of Nb lies off the sites, 2.07 Å from the guest."}, "C": {"energy, eV": 3.06, "form": "The guest lies off the sites, 1.46 Å from the nearest."}}, "hops": [{"from": "B", "to": "C", "in which": "the guest moves 0.6 Å", "top, eV": 3.17}, {"from": "C", "to": "C", "in which": "the guest moves 0.58 Å", "top, eV": 3.13}, {"from": "C", "to": "B", "in which": "the guest moves 0.6 Å", "top, eV": 3.17}]}, "notes_on_the_results": {"doubts": ["In r²SCAN this ideal crystal would gain by forming vacancies at any chemical potentials, so a real one probably differs from it, and nothing is given for an equilibrium."]}, "run_times": ["r²SCAN relaxation of the perfect supercell, in our DFT code (192 atoms): 84 s on 16 vCPUs (AMD EPYC).", "r²SCAN single points at the full cutoff, on the fine mesh with a search for lower electronic states, and on the coarse mesh, in our DFT code, 7 runs (192 to 193 atoms): 806 to 1,693 s each on 16 vCPUs (AMD EPYC, Intel Xeon).", "single points in PBEsol, RPBE, optB86b-vdW, in our DFT code, 2 runs (192 to 193 atoms): 191 to 1,415 s each on 8 vCPUs (AMD EPYC).", "relaxations of a reference crystal or molecule in each functional, in our DFT code, 8 runs (1 to 36 atoms): 4 to 37 s each on 8 vCPUs (AMD EPYC).", "a search for forms and paths with the learned potential PET-OMat-S 1.0, which only proposes structures (193 atoms): 3,752 s on 8 vCPUs (AMD EPYC).", "a stretch of the search for the lowest path, which is many r²SCAN relaxations and elastic bands, in our DFT code, 7 runs (193 atoms): 2,034 to 3,170 s each on 16 vCPUs (AMD EPYC, Intel Xeon).", "single points in HSE06, in our DFT code (193 atoms): 52 s on one H200."]}